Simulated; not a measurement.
{"subject": "Diffusion of H as an interstitial along the Σ9 (221)[1-10] symmetric tilt boundary of NiAl (CsCl type)", "series": ["Interstitials diffusing along the Σ9 (221)[1-10] symmetric tilt boundary of NiAl (CsCl type), in which the moving element changes", "Diffusion of H as an interstitial along grain boundaries of NiAl (CsCl type), in which the boundary changes"], "method": "Plane-wave PAW r²SCAN, at a cutoff of 510 eV, with no spin–orbit coupling, zero-point energy, tunnelling or entropy. The periodic cell has 168 sites and one defect, 8.6 Å from its images. Its size is fixed, as are the atoms at its second boundary, 13.9 Å away. The perfect crystal's cell has 128 sites, and meshes that are about as dense. A learned potential proposed the defect's forms and the hops between them, some of several atoms at once, within about 4.5 Å of the boundary. An optimiser of ours then relaxed on r²SCAN's forces the forms that might be lowest, and the forms and saddles of the lowest routes, aiming at 0.03 eV/Å, on 5 k-points and with a Gaussian smearing of 0.25 eV. Those runs had no spin. Hops in which atoms pass from site to site in a ring round the cell, or that take an antisite about half its width from the rest of the defect, were left out. Each relaxed hop was traced from end to end, in steps that move no atom by more than about 0.7 Å, so a short one may have no points but its ends and its top. No frequencies were calculated. Each energy is a single point on 30 k-points, with a search for lower electronic states, extrapolated from a smearing of 0.15 eV. There the program solves a few k-points and interpolates to the rest, and the search's trials take a coarser mesh. The other methods are such single points on r²SCAN's deciding structures, on 30 k-points, scaled to their own volume of NiAl: PBEsol (480 eV, lengths × 0.9993) and RPBE (480 eV, lengths × 1.0186). Lengths, charges and moments are r²SCAN's. A route is a chain of hops that carries H on without end, at least partly along the named direction, and its migration barrier is its highest point over that defect's lowest form. Each migration barrier counts from the lowest state in its own cell, so where the boundary binds the mover it can have a higher one than the crystal and still carry more.", "known_errors": "In random cases without a gap, a second search, twice as hard and on another potential, changed the easiest direction's value by 0.03 eV on average (2% of the mean value), and by over 0.1 eV in 4 of 32, and the other direction's by 0.02 eV on average (1% of the mean value), and by over 0.1 eV in 3 of 32. In tests, mostly of metals' grain boundaries, a new search in a cell of about twice the area changed the easiest direction's value by 0.15 eV on average (8% of the mean value), and by over 0.1 eV in 7 of 12, and the other direction's by 0.13 eV on average (6% of the mean value), and by over 0.1 eV in 3 of 11. One ordered boundary or interface at 0 K isn't a real one, which is more disordered and has many routes.", "lab_check": "Too few measurements could be compared to pass or fail our migration barriers in conducting compounds. The mean error of r²SCAN was 1.56 eV for 3 loosely measured activation energies of guests in films of TiN (205% of their size, with all of ours too high). Such measurements disagree widely, and a film may have open gaps between its grains.", "clean_boundary": {"method": "r²SCAN", "crystal": "CsCl type", "sigma": 9, "disorientation_deg": 38.94, "energy_J_m2": 1.198, "excess_volume_A": 0.5, "roomiest_hole_radius_A": 2.11, "roomiest_hole_radius_in_the_bulk_A": 1.6, "repeat_in_coincidence_cells": 1, "found_by": "A search of 5,180 trials on interatomic potentials, ranked by the learned PET-MAD, varied the grains' slide, the boundary's number of atoms and its repeat, at the crystal's composition. r²SCAN relaxed the lowest candidates, and this is the lowest of those that ended soundly, or the simplest that ties with it. Another form lies within 3% of its energy."}, "in_the_perfect_crystal": [{"defect": "H as an interstitial", "searched": {"PET-MAD": {"starts": 19, "forms": 1, "paths": 5}, "r²SCAN": {"forms": 1, "paths": 1}}, "forms": [{"form": "A", "H": {"neighbours_A": {"Ni": [1.57, 1.57]}, "next_atom_beyond_those_A": 2.06, "Voronoi_volume_A3": 6.7, "Bader_charge_e": -0.65}, "over_the_lowest_form_eV": {"r²SCAN": 0.0}}], "main_hops": [{"hop": 1, "between_forms": ["A", "A"], "atoms_that_move_A": [["H", 2.03]], "H_at_the_top": {"neighbours_A": {"Ni": [1.52, 2.02, 2.02], "Al": [1.74, 1.74]}, "next_atom_beyond_those_A": 2.59, "Voronoi_volume_A3": 6.8}, "top_over_its_two_ends_eV": {"r²SCAN": [0.55, 0.55]}, "top_over_the_lowest_form_eV": {"r²SCAN": 0.55}}], "lowest_route_in_any_direction": {"hops_in_a_repeat": 2, "repeat_A": 2.86, "highest_hop": 1, "migration_barrier_eV": {"r²SCAN": 0.55, "PBEsol": 0.56, "RPBE": 0.5}}}], "at_the_boundary": [{"defect": "H as an interstitial", "searched": {"PET-MAD": {"starts": 125, "forms": 30, "paths": 462}, "r²SCAN": {"forms": 10, "paths": 9, "further_tops_looked_at": 6}}, "forms": [{"form": "A", "H": {"height_A": 1.62, "neighbours_A": {"Ni": [1.6, 1.6]}, "next_atom_beyond_those_A": 2.01, "Voronoi_volume_A3": 7.8}, "over_the_lowest_form_eV": {"r²SCAN": 0.0}}, {"form": "B", "H": {"height_A": 1.56, "neighbours_A": {"Ni": [1.59, 1.63], "Al": [1.91, 1.95]}, "next_atom_beyond_those_A": 2.5, "Voronoi_volume_A3": 8.5, "Bader_charge_e": -0.61}, "over_the_lowest_form_eV": {"r²SCAN": 0.01}}, {"form": "C", "H": {"height_A": 0.19, "neighbours_A": {"Ni": [1.5]}, "next_atom_beyond_those_A": 2.06, "Voronoi_volume_A3": 8.6}, "over_the_lowest_form_eV": {"r²SCAN": 0.03}}, {"form": "D", "H": {"height_A": 0.02, "neighbours_A": {"Ni": [1.54]}, "next_atom_beyond_those_A": 1.98, "Voronoi_volume_A3": 9.4, "Bader_charge_e": -0.65}, "over_the_lowest_form_eV": {"r²SCAN": 0.16}}, {"form": "E", "H": {"height_A": 2.42, "neighbours_A": {"Ni": [1.64, 1.65, 1.68]}, "next_atom_beyond_those_A": 2.06, "Voronoi_volume_A3": 6.6, "Bader_charge_e": -0.5}, "over_the_lowest_form_eV": {"r²SCAN": 0.19}}, {"form": "F", "H": {"height_A": 2.85, "neighbours_A": {"Ni": [1.6, 1.6, 1.63]}, "next_atom_beyond_those_A": 2.07, "Voronoi_volume_A3": 6.4, "Bader_charge_e": -0.53}, "over_the_lowest_form_eV": {"r²SCAN": 0.2}}, {"form": "G", "H": {"height_A": 0.66, "neighbours_A": {"Ni": [1.58, 1.61], "Al": [1.91, 1.93]}, "next_atom_beyond_those_A": 2.47, "Voronoi_volume_A3": 8.5, "Bader_charge_e": -0.57}, "over_the_lowest_form_eV": {"r²SCAN": 0.24}}, {"form": "H", "H": {"height_A": 1.36, "neighbours_A": {"Ni": [1.59, 1.63], "Al": [1.86, 1.9]}, "next_atom_beyond_those_A": 2.47, "Voronoi_volume_A3": 8.2, "Bader_charge_e": -0.65}, "over_the_lowest_form_eV": {"r²SCAN": 0.25}}, {"form": "I", "H": {"height_A": 1.64, "neighbours_A": {"Ni": [1.58, 1.58], "Al": [1.8, 1.81]}, "next_atom_beyond_those_A": 2.76, "Voronoi_volume_A3": 7.9, "Bader_charge_e": -0.73}, "over_the_lowest_form_eV": {"r²SCAN": 0.48}}], "main_hops": [{"hop": 1, "between_forms": ["C", "B"], "atoms_that_move_A": [["H", 2.24]], "H_at_the_top": {"height_A": 0.42, "neighbours_A": {"Ni": [1.51], "Al": [1.76, 1.77]}, "next_atom_beyond_those_A": 2.68, "Voronoi_volume_A3": 9.9, "Bader_charge_e": -0.74}, "top_over_its_two_ends_eV": {"r²SCAN": [0.24, 0.26]}, "top_over_the_lowest_form_eV": {"r²SCAN": 0.27}}, {"hop": 2, "between_forms": ["H", "H"], "atoms_that_move_A": [["H", 0.87]], "H_at_the_top": {"height_A": 1.38, "neighbours_A": {"Ni": [1.62, 1.94, 1.94], "Al": [1.85, 1.88]}, "next_atom_beyond_those_A": 3.1, "Voronoi_volume_A3": 8.2, "Bader_charge_e": -0.64}, "top_over_its_two_ends_eV": {"r²SCAN": [0.08, 0.08]}, "top_over_the_lowest_form_eV": {"r²SCAN": 0.32}}, {"hop": 3, "between_forms": ["B", "H"], "atoms_that_move_A": [["H", 1.65]], "H_at_the_top": {"height_A": 1.22, "neighbours_A": {"Ni": [1.5]}, "next_atom_beyond_those_A": 1.82, "Voronoi_volume_A3": 9.0, "Bader_charge_e": -0.67}, "top_over_its_two_ends_eV": {"r²SCAN": [0.39, 0.15]}, "top_over_the_lowest_form_eV": {"r²SCAN": 0.4}}, {"hop": 4, "between_forms": ["G", "E"], "atoms_that_move_A": [["H", 1.78]], "H_at_the_top": {"height_A": 1.57, "neighbours_A": {"Ni": [1.54, 1.57]}, "next_atom_beyond_those_A": 1.82, "Voronoi_volume_A3": 7.0}, "top_over_its_two_ends_eV": {"r²SCAN": [0.23, 0.27]}, "top_over_the_lowest_form_eV": {"r²SCAN": 0.47}}, {"hop": 5, "between_forms": ["F", "E"], "atoms_that_move_A": [["H", 1.77]], "H_at_the_top": {"height_A": 2.53, "neighbours_A": {"Ni": [1.5, 1.55], "Al": [1.75]}, "next_atom_beyond_those_A": 2.2, "Voronoi_volume_A3": 7.1, "Bader_charge_e": -0.52}, "top_over_its_two_ends_eV": {"r²SCAN": [0.41, 0.42]}, "top_over_the_lowest_form_eV": {"r²SCAN": 0.61}}, {"hop": 6, "between_forms": ["A", "I"], "atoms_that_move_A": [["H", 1.64]], "H_at_the_top": {"height_A": 1.61, "neighbours_A": {"Ni": [1.51, 2.09], "Al": [1.8, 1.81]}, "next_atom_beyond_those_A": 2.63, "Voronoi_volume_A3": 8.5, "Bader_charge_e": -0.69}, "top_over_its_two_ends_eV": {"r²SCAN": [0.64, 0.16]}, "top_over_the_lowest_form_eV": {"r²SCAN": 0.64}}, {"hop": 7, "between_forms": ["I", "D"], "atoms_that_move_A": [["H", 2.19]], "H_at_the_top": {"height_A": 1.17, "neighbours_A": {"Ni": [1.51], "Al": [1.76, 1.77]}, "next_atom_beyond_those_A": 2.15, "Voronoi_volume_A3": 8.3, "Bader_charge_e": -0.84}, "top_over_its_two_ends_eV": {"r²SCAN": [0.23, 0.55]}, "top_over_the_lowest_form_eV": {"r²SCAN": 0.71}}], "lowest_route_along_[1-10]": {"hops_in_a_repeat": 5, "repeat_A": {"[1-10]": 4.05, "[11-4]": 0.0}, "highest_hop": 3, "migration_barrier_eV": {"r²SCAN": 0.4, "PBEsol": 0.43, "RPBE": 0.38}}, "lowest_route_along_[11-4]": {"hops_in_a_repeat": 6, "repeat_A": {"[1-10]": 2.02, "[11-4]": 6.08}, "highest_hop": 7, "migration_barrier_eV": {"r²SCAN": 0.71, "PBEsol": 0.72, "RPBE": 0.63}}}], "result": {"in the perfect crystal": {"migration_barrier_eV": {"r²SCAN": 0.55, "PBEsol": 0.56, "RPBE": 0.5}}, "along [1-10]": {"migration_barrier_eV": {"r²SCAN": 0.4, "PBEsol": 0.43, "RPBE": 0.38}}, "along [11-4]": {"migration_barrier_eV": {"r²SCAN": 0.71, "PBEsol": 0.72, "RPBE": 0.63}}, "segregation_energy_eV_negative_if_bound": {"r²SCAN": -0.57, "PBEsol": -0.53, "RPBE": -0.52}, "easiest_top_over_the_lowest_state_in_the_perfect_crystal_eV": {"r²SCAN": -0.17, "PBEsol": -0.1, "RPBE": -0.14}, "easiest_direction_less_the_perfect_crystal_eV": {"r²SCAN": -0.15, "PBEsol": -0.13, "RPBE": -0.12}, "agreement": "The methods agree on the sign. In r²SCAN, PBEsol and RPBE the migration barrier is lower along the boundary. They span 0.03 eV, or 20% of the largest.", "with_the_segregation_energy_counted": {"about": "That difference plus the segregation energy is the change in the activation energy of the flux that this defect carries, while it's dilute and in equilibrium with the perfect crystal. A strongly bound one soon fills its sites, and then gains less. Another defect may carry more.", "easiest_direction_less_the_perfect_crystal_eV": {"r²SCAN": -0.72, "PBEsol": -0.66, "RPBE": -0.64}, "agreement": "The methods agree on the sign. In r²SCAN, PBEsol and RPBE that flux has a lower activation energy along the boundary. They span 0.08 eV, or 11% of the largest."}, "log10_rates": {"about": "The common logarithm of (kT/h) exp(−E/kT), per second, with that migration barrier as E. The prefactor is assumed, and entropies and correlation are left out, so it may be off by a few powers of ten. It's for a defect that is already there.", "at_100_C": {"easiest direction": {"r²SCAN": 7.5, "PBEsol": 7.1, "RPBE": 7.8, "spread": 0.7}, "perfect crystal": {"r²SCAN": 5.5, "PBEsol": 5.3, "RPBE": 6.1, "spread": 0.8}}, "at_400_C": {"easiest direction": {"r²SCAN": 10.2, "PBEsol": 9.9, "RPBE": 10.3, "spread": 0.4}, "perfect crystal": {"r²SCAN": 9.0, "PBEsol": 9.0, "RPBE": 9.4, "spread": 0.4}}}}, "structures": {"of": "H as an interstitial, at the boundary, relaxed in r²SCAN", "cell_A": [[6.075, 6.075, 0.0], [-6.075, 6.075, 0.0], [0.0, 0.0, 27.7289]], "boundary_at_z_A": 13.86, "symbols": "Al Ni Ni Ni Ni Al Al Al Ni Ni Ni Ni Al Al Al Ni Ni Ni Ni Al Al Al Ni Al Ni Al Ni Al Ni Al Ni Al Ni Al Ni Al Ni Al Ni Al Ni Al Ni Ni Al Al Al Ni Ni Al Ni Al Ni Al Ni Al Ni Al Ni Al Ni Al Ni Al Ni Al Ni Al Ni Al Al Ni Al Ni Al Ni Al Ni Al Ni Al Ni Al Ni Al Ni Al Ni Al Ni Al Ni Ni Al Al Al Ni Ni Al Ni Al Ni Al Ni Al Ni Al Ni Al Ni Al Ni Al Ni Al Ni Al Ni Al Al Ni Al Ni Al Ni Al Ni Al Ni Al Ni Al Ni Al Ni Al Ni Al Ni Al Ni Ni Al Al Al Ni Ni Al Ni Al Ni Al Ni Al Ni Al Ni Al Ni Al Ni Al Ni Al Ni Al Ni Al H", "lowest_form_A": [[2.02, 10.37, 0.31], [2.02, 8.18, 1.28], [-0.0, 6.52, 1.34], [-0.0, 10.44, 26.16], [2.02, 12.04, 26.34], [-0.0, 8.34, 27.45], [2.02, 6.4, 27.49], [4.05, 4.29, 0.31], [4.05, 2.11, 1.28], [2.02, 0.44, 1.34], [2.02, 4.37, 26.16], [4.05, 5.97, 26.34], [2.02, 2.27, 27.45], [4.05, 0.33, 27.49], [6.08, 10.37, 0.31], [6.08, 8.18, 1.28], [4.05, 6.52, 1.34], [4.05, 10.44, 26.16], [6.08, 12.04, 26.34], [4.05, 8.34, 27.45], [6.08, 6.4, 27.49], [-0.0, 11.65, 2.28], [2.02, 10.28, 2.74], [-0.0, 8.81, 2.74], [2.02, 7.66, 3.65], [-0.0, 6.26, 4.0], [-0.0, 10.88, 4.53], [2.02, 9.59, 5.03], [-0.0, 8.24, 5.43], [2.02, 6.87, 5.94], [2.02, 11.61, 6.4], [-0.01, 10.25, 6.91], [2.02, 8.9, 7.38], [-0.01, 7.57, 7.83], [2.02, 6.22, 8.35], [2.02, 10.92, 8.78], [-0.02, 9.62, 9.31], [2.01, 8.21, 9.77], [-0.02, 6.86, 10.15], [-0.01, 11.67, 10.88], [2.02, 10.2, 11.09], [0.0, 8.88, 11.64], [2.02, 7.8, 12.3], [0.02, 6.18, 12.46], [2.04, 9.9, 13.59], [0.01, 11.83, 13.64], [0.04, 7.86, 14.18], [0.01, 10.05, 15.16], [2.04, 11.72, 15.21], [2.04, 6.58, 16.18], [0.01, 7.96, 16.61], [2.04, 9.43, 16.62], [0.01, 10.57, 17.54], [2.04, 11.97, 17.88], [2.03, 7.35, 18.42], [0.01, 8.64, 18.92], [2.03, 9.99, 19.31], [0.01, 11.36, 19.83], [0.01, 6.62, 20.28], [2.03, 7.97, 20.79], [0.0, 9.32, 21.28], [2.03, 10.66, 21.71], [0.0, 12.02, 22.24], [0.0, 7.29, 22.66], [2.03, 8.61, 23.18], [0.0, 10.02, 23.65], [2.03, 11.38, 24.03], [2.03, 6.57, 24.75], [0.0, 8.04, 24.97], [2.03, 9.34, 25.52], [2.02, 5.58, 2.28], [4.05, 4.2, 2.74], [2.02, 2.73, 2.74], [4.05, 1.58, 3.66], [2.02, 0.18, 4.0], [2.02, 4.8, 4.53], [4.04, 3.52, 5.04], [2.02, 2.16, 5.44], [4.04, 0.8, 5.95], [4.05, 5.54, 6.4], [2.02, 4.18, 6.91], [4.04, 2.83, 7.4], [2.02, 1.49, 7.84], [4.04, 0.12, 8.36], [4.04, 4.86, 8.78], [2.02, 3.55, 9.31], [4.03, 2.11, 9.77], [2.02, 0.73, 10.14], [1.98, 5.61, 10.83], [4.05, 4.08, 11.09], [2.01, 2.73, 11.61], [4.07, 1.71, 12.32], [2.03, 0.12, 12.47], [4.09, 3.74, 13.69], [2.01, 5.81, 13.68], [2.02, 1.8, 14.18], [2.04, 3.98, 15.16], [4.06, 5.65, 15.22], [4.06, 0.51, 16.16], [2.03, 1.88, 16.61], [4.06, 3.35, 16.65], [2.03, 4.5, 17.54], [4.06, 5.9, 17.88], [4.06, 1.27, 18.41], [2.03, 2.56, 18.91], [4.06, 3.92, 19.32], [2.03, 5.28, 19.83], [2.03, 0.54, 20.28], [4.06, 1.9, 20.79], [2.03, 3.25, 21.27], [4.05, 4.59, 21.71], [2.03, 5.94, 22.24], [2.03, 1.22, 22.66], [4.05, 2.53, 23.18], [2.03, 3.95, 23.65], [4.05, 5.3, 24.03], [4.05, 0.49, 24.75], [2.03, 1.96, 24.96], [4.05, 3.27, 25.52], [4.05, 11.66, 2.28], [6.07, 10.28, 2.74], [4.05, 8.81, 2.74], [6.07, 7.66, 3.66], [4.05, 6.26, 4.0], [4.05, 10.88, 4.53], [6.07, 9.59, 5.04], [4.05, 8.24, 5.43], [6.07, 6.87, 5.95], [6.07, 11.61, 6.41], [4.05, 10.25, 6.91], [6.07, 8.9, 7.39], [4.04, 7.57, 7.83], [6.06, 6.21, 8.36], [6.07, 10.93, 8.79], [4.05, 9.62, 9.3], [6.07, 8.2, 9.77], [4.03, 6.87, 10.13], [4.05, 11.66, 10.88], [6.09, 10.18, 11.1], [4.05, 8.88, 11.64], [6.05, 7.79, 12.33], [4.05, 6.21, 12.47], [6.1, 9.9, 13.58], [4.06, 11.84, 13.63], [4.06, 7.88, 14.18], [4.06, 10.06, 15.16], [6.08, 11.71, 15.23], [6.08, 6.58, 16.16], [4.06, 7.96, 16.61], [6.09, 9.42, 16.61], [4.06, 10.57, 17.53], [6.08, 11.97, 17.88], [6.08, 7.35, 18.41], [4.06, 8.64, 18.91], [6.08, 9.99, 19.31], [4.06, 11.35, 19.83], [4.06, 6.62, 20.28], [6.08, 7.97, 20.79], [4.06, 9.32, 21.27], [6.08, 10.66, 21.71], [4.05, 12.02, 22.24], [4.05, 7.29, 22.66], [6.08, 8.61, 23.17], [4.05, 10.02, 23.65], [6.08, 11.38, 24.03], [6.08, 6.57, 24.75], [4.05, 8.04, 24.96], [6.08, 9.34, 25.52], [3.24, 4.85, 12.24]], "top_of_the_easiest_route_A": [[2.02, 10.37, 0.31], [2.02, 8.18, 1.28], [0.0, 6.52, 1.34], [0.0, 10.44, 26.16], [2.02, 12.04, 26.34], [0.0, 8.34, 27.45], [2.02, 6.4, 27.49], [4.05, 4.29, 0.31], [4.05, 2.11, 1.28], [2.02, 0.44, 1.34], [2.02, 4.37, 26.16], [4.05, 5.97, 26.34], [2.02, 2.27, 27.45], [4.05, 0.33, 27.49], [6.08, 10.37, 0.31], [6.08, 8.18, 1.28], [4.05, 6.52, 1.34], [4.05, 10.44, 26.16], [6.08, 12.04, 26.34], [4.05, 8.34, 27.45], [6.08, 6.4, 27.49], [0.0, 11.66, 2.28], [2.02, 10.28, 2.74], [-0.0, 8.81, 2.74], [2.02, 7.66, 3.65], [-0.0, 6.26, 4.0], [-0.0, 10.88, 4.53], [2.02, 9.59, 5.03], [-0.0, 8.24, 5.43], [2.02, 6.88, 5.95], [2.02, 11.61, 6.4], [-0.0, 10.26, 6.9], [2.02, 8.9, 7.39], [-0.01, 7.57, 7.83], [2.02, 6.22, 8.35], [2.02, 10.93, 8.78], [-0.01, 9.62, 9.29], [2.02, 8.2, 9.77], [-0.01, 6.84, 10.14], [-0.0, 11.67, 10.88], [2.02, 10.2, 11.08], [-0.0, 8.88, 11.62], [2.02, 7.81, 12.3], [-0.01, 6.2, 12.46], [2.04, 9.91, 13.57], [0.0, 11.86, 13.62], [0.05, 7.87, 14.16], [0.01, 10.07, 15.16], [2.01, 11.72, 15.2], [2.03, 6.57, 16.16], [0.02, 7.95, 16.62], [2.03, 9.43, 16.62], [0.01, 10.58, 17.57], [2.03, 11.98, 17.88], [2.03, 7.35, 18.41], [0.0, 8.64, 18.92], [2.03, 9.99, 19.32], [0.01, 11.36, 19.84], [0.0, 6.61, 20.29], [2.02, 7.97, 20.79], [0.0, 9.33, 21.28], [2.03, 10.66, 21.72], [0.0, 12.02, 22.24], [-0.0, 7.29, 22.67], [2.02, 8.61, 23.18], [0.0, 10.03, 23.65], [2.03, 11.38, 24.03], [2.02, 6.57, 24.75], [-0.0, 8.04, 24.97], [2.02, 9.34, 25.52], [2.02, 5.58, 2.28], [4.05, 4.2, 2.73], [2.02, 2.74, 2.74], [4.05, 1.58, 3.65], [2.02, 0.18, 4.0], [2.02, 4.81, 4.53], [4.05, 3.52, 5.03], [2.02, 2.16, 5.43], [4.05, 0.8, 5.94], [4.05, 5.54, 6.39], [2.02, 4.18, 6.9], [4.04, 2.83, 7.38], [2.02, 1.49, 7.83], [4.05, 0.13, 8.35], [4.05, 4.87, 8.76], [2.02, 3.55, 9.28], [4.05, 2.12, 9.76], [2.02, 0.76, 10.14], [2.02, 5.59, 10.88], [4.05, 4.12, 11.04], [2.01, 2.79, 11.6], [4.05, 1.73, 12.3], [2.02, 0.13, 12.46], [3.96, 3.88, 13.43], [2.01, 5.79, 13.64], [2.02, 1.81, 14.16], [2.01, 3.99, 15.16], [4.04, 5.66, 15.17], [4.05, 0.51, 16.16], [2.02, 1.88, 16.6], [4.04, 3.31, 16.85], [2.02, 4.5, 17.54], [4.05, 5.9, 17.89], [4.06, 1.25, 18.42], [2.03, 2.56, 18.92], [4.05, 3.93, 19.35], [2.02, 5.28, 19.83], [2.03, 0.54, 20.29], [4.05, 1.9, 20.79], [2.03, 3.25, 21.27], [4.05, 4.59, 21.73], [2.02, 5.95, 22.24], [2.03, 1.22, 22.66], [4.05, 2.54, 23.18], [2.02, 3.95, 23.65], [4.05, 5.31, 24.03], [4.05, 0.49, 24.75], [2.02, 1.96, 24.97], [4.05, 3.27, 25.52], [4.05, 11.65, 2.28], [6.07, 10.28, 2.74], [4.05, 8.81, 2.74], [6.07, 7.66, 3.65], [4.05, 6.26, 4.0], [4.05, 10.88, 4.53], [6.07, 9.59, 5.03], [4.05, 8.24, 5.43], [6.08, 6.88, 5.94], [6.07, 11.61, 6.4], [4.05, 10.25, 6.9], [6.07, 8.9, 7.39], [4.05, 7.57, 7.83], [6.08, 6.21, 8.35], [6.07, 10.93, 8.78], [4.04, 9.62, 9.29], [6.07, 8.2, 9.77], [4.04, 6.85, 10.14], [4.05, 11.66, 10.88], [6.07, 10.2, 11.08], [4.04, 8.88, 11.63], [6.07, 7.81, 12.3], [4.04, 6.2, 12.46], [6.08, 9.91, 13.58], [4.05, 11.86, 13.63], [4.05, 7.89, 14.17], [4.06, 10.07, 15.15], [6.07, 11.74, 15.21], [6.07, 6.57, 16.16], [4.05, 7.96, 16.61], [6.08, 9.43, 16.61], [4.05, 10.57, 17.53], [6.08, 11.97, 17.88], [6.08, 7.35, 18.41], [4.05, 8.64, 18.91], [6.08, 9.99, 19.31], [4.06, 11.35, 19.83], [4.05, 6.62, 20.29], [6.08, 7.97, 20.79], [4.05, 9.32, 21.27], [6.08, 10.66, 21.71], [4.05, 12.02, 22.24], [4.05, 7.29, 22.66], [6.08, 8.61, 23.17], [4.05, 10.02, 23.65], [6.07, 11.38, 24.03], [6.08, 6.57, 24.75], [4.05, 8.04, 24.97], [6.08, 9.34, 25.52], [-1.42, 9.61, 15.08]]}, "run_times": ["search for forms and paths on the learned potential PET-MAD (169 atoms): 5,155 s on 16 vCPUs (Intel Xeon).", "r²SCAN relaxations of forms, paths and saddles in the DFT code, 22 runs (129 to 169 atoms): 219 to 1,626 s each on 8 vCPUs (AMD EPYC, Intel Xeon).", "search for forms and paths on the learned potential PET-MAD, 7 runs (129 to 169 atoms): 2 to 420 s each on 8 vCPUs (AMD EPYC, Intel Xeon).", "r²SCAN single point, with a search for lower electronic states, in the DFT code, 17 runs (129 to 169 atoms): 45 to 60 s each on one H100.", "PBEsol stresses of the perfect crystal, for its lattice, in the DFT code (2 atoms): 5 s on 16 vCPUs (AMD EPYC).", "PBEsol single point, with a search for lower electronic states, in the DFT code, 4 runs (169 atoms): 24 to 31 s each on one H100.", "RPBE stresses of the perfect crystal, for its lattice, in the DFT code (2 atoms): 7 s on 16 vCPUs (AMD EPYC).", "RPBE single point, with a search for lower electronic states, in the DFT code, 4 runs (169 atoms): 25 to 38 s each on one H100.", "r²SCAN single point, with a search for lower electronic states, in the DFT code, 2 runs (129 to 168 atoms): 327 to 835 s each on 16 vCPUs (AMD EPYC, Intel Xeon).", "PBEsol single point, with a search for lower electronic states, in the DFT code, 3 runs (129 to 168 atoms): 96 to 1,230 s each on 16 vCPUs (Intel Xeon).", "RPBE single point, with a search for lower electronic states, in the DFT code, 3 runs (129 to 168 atoms): 78 to 511 s each on 16 vCPUs (AMD EPYC, Intel Xeon).", "r²SCAN single point, with a search for lower electronic states, in the DFT code (128 atoms): 31 s on one H200.", "PBEsol single point, with a search for lower electronic states, in the DFT code (128 atoms): 17 s on one H200.", "RPBE single point, with a search for lower electronic states, in the DFT code (128 atoms): 22 s on one H200."]}